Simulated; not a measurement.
{"material": "P-1 HfZrO₄(110) [baddeleyite (110)] on P4₂/mnm MnO₂(100)", "family": "junctions of semiconductors and insulators", "design": {"substrate": "MnO2", "film": "HfZrO4", "fit": 1}, "method": "One abrupt interface between two stoichiometric slabs in vacuum, at 0 K, with the film strained to the substrate. Indices are on the axes of each space group's standard setting. Each crystal was relaxed beforehand in r²SCAN+rVV10 in VASP. The learned potential PET-MAD ranked its faces and endings, and with D3 chose the arrangement, and but for magnetic metals and some other magnets set the film's thinning and inner displacements and each slab's far face, which DFT holds as they are. r²SCAN+rVV10 in our DFT code (PAW, 480 eV, dipole correction) relaxed up to 6 Å on each side of the interface, and the same atoms of each slab alone, for up to three pairs of endings. The values are those of the pair with the highest work of separation less the cost of its two cuts, which is the potential's less what the bare slabs gain in DFT. Band edges are those of the unstrained bulk crystals in HSE06, plus any spin–orbit shift from r²SCAN in VASP, lined up by the atoms' potentials in each slab's middle, and followed to the interface along any field there.", "check_against_measurements": {"summary": "The valence offsets were compared with published measurements on 103 pairs, whatever face was measured, and the conduction offsets on 40, many of them derived from measured gaps. They were 0.91 and 0.93 eV off (root mean square). Half of the valence offsets were within 0.38 eV, but 19 missed by over 1 eV, and the worst by 3.9 eV. Sorted afterwards, those with a face that is said to be made neutral by a partly filled plane, or with a warning of a field, did no better than predicting no change, and those with a gap of over 6 eV were about 1.2 eV off. The work and the dipole are unchecked. About a fifth of the library was added after this comparison: most of its magnets, ordered alloys and semimetals, every crystal of over 24 atoms, and those with Pr, Nd or a noble gas.", "properties": {"valence offset": {"bar": "missed, with a mean error in a change of 0.92 eV, against a bar of 0.35 and 1.76 for predicting no change", "least_change_taken_as_resolved": "0.95 eV"}, "conduction offset": {"bar": "missed, with a mean error in a change of 0.70 eV, against a bar of 0.35 and 1.42 for predicting no change", "least_change_taken_as_resolved": "0.95 eV"}}}, "warnings": ["HSE06 can miss a magnet's gap by over 1 eV. It makes those of iron(III)'s and chromium(III)'s oxides too wide, and those of manganese(II)'s compounds too narrow.", "HfZrO₄ is a small ordered cell, which stands for a crystal whose mixed atoms are usually disordered. Its gap and band edges may differ from a random one's by a few tenths of an eV.", "Nothing tests how far the two crystals would react in time, or whether this interface could be grown. Other faces, endings or oxygen contents can give very different values."], "substrate": {"formula": "MnO2", "space_group": "P4_2/mnm", "lattice_lengths_A": [4.381, 4.381, 2.862], "face": "(100)", "cells_in_the_ending": 1, "outer_planes_before_relaxing": "O, Mn at 0.9 Å, O at 1.7 Å, O at 2.2 Å", "on_the_relaxed_bare_face": "each element's outermost atom lies at a depth of 0.0 Å for O and 0.9 Å for Mn", "space_group_note": "The group is that without the spins. The cell was relaxed in a magnetic order of lower symmetry.", "hse06_gap_eV": 1.77, "r2scan_rvv10_gap_without_spin_orbit_coupling_eV": 0.38, "spin_orbit_coupling_included": false, "bare_ionisation_energy_eV": 8.59, "bare_electron_affinity_eV": 6.81}, "film": {"formula": "HfZrO4", "space_group": "P-1", "lattice_lengths_A": [5.118, 5.194, 5.295], "face": "(110)", "cells_in_the_ending": 1, "outer_planes_before_relaxing": "ZrO₃, Hf at 0.5 Å, O at 0.8 Å, O at 1.5 Å", "on_the_relaxed_bare_face": "each element's outermost atom lies at a depth of 0.0 Å for O, 0.3 Å for Zr and 0.5 Å for Hf", "note": "The lattice lengths are the unstrained crystal's, and the bare levels the strained film's.", "hse06_gap_eV": 5.37, "r2scan_rvv10_gap_without_spin_orbit_coupling_eV": 4.29, "spin_orbit_coupling_included": true, "bare_ionisation_energy_eV": 6.92, "bare_electron_affinity_eV": 1.55}, "fit": "1 cell of HfZrO₄(110) on 3 of MnO₂(100), with [001] along [01-1], in 37.6 Å² and 150 atoms; the film is strained by +1.0% and −2.8% in the plane and +0.6% along its normal", "values": {"valence_offset_eV": 0.28, "conduction_offset_eV": 3.87, "work_of_separation_J_per_m2": 1.19, "shortest_distance_across_A": 1.83, "interface_dipole_eV": -1.39, "alignment": "staggered (type II), with the lower conduction edge in MnO₂ and the higher valence edge in HfZrO₄"}, "standard_errors": {}, "definitions": {"valence_offset_eV": "The film's valence edge less the substrate's.", "conduction_offset_eV": "The film's conduction edge less the substrate's.", "work_of_separation_J_per_m2": "The energy to part the interface into two relaxed slabs, with the film still strained.", "shortest_distance_across_A": "The shortest distance between an atom of the substrate and one of the film.", "interface_dipole_eV": "How far joining raises the film's levels against the substrate's, from where a common vacuum level puts them."}, "search": ["the learned potential PET-MAD, with D3's dispersion, relaxed 32 placings, and has a work of separation of 0.81 J/m² for this one", "MnO₂ ends, before relaxing and in one cell of its face, in O, Mn at 0.9 Å, O at 1.7 Å, O at 2.2 Å", "HfZrO₄ ends, before relaxing and in one cell of its face, in ZrO₃, Hf at 0.5 Å, O at 0.8 Å, O at 1.5 Å", "HfZrO₄'s indices are on its ordered cell's axes, and its (110) is the (110) face of its parent baddeleyite", "the potential has no spin, and was given Ge in place of Mn"], "other_endings": [], "bonding": "shortest distance across 1.83 Å (O–Mn, the film's atom first); contacts within 1.17 times their covalent radii and 0.7 Å of both atoms' shortest: O–Mn 2.7 per nm² at 1.83 Å, Hf–O 2.7 per nm² at 2.08 Å, Zr–O 2.7 per nm² at 2.33 Å", "magnetism": ["bulk MnO₂ is antiferromagnetic, with 2.7 µB on Mn, which came lowest from 7 collinear starts in VASP's r²SCAN before it was relaxed, by 5 meV for each magnetic atom; longer and non-collinear orders weren't tried, and the real crystal's may differ", "in our DFT code's spheres, which differ from VASP's, its magnetic atoms nearest the interface have 2.3 to 2.4 µB on Mn, against 2.4 µB on Mn at the bare face; inside the slab they have 2.4 µB on Mn", "MnO₂'s cells are counted as magnetic ones, and its slab's moments needn't cancel", "with spins started as in the bulk, the joined cell has 0.0 µB, and its parts 0.0"], "moments_of_the_structures_atoms_bohr_magnetons": [-0.03, -2.41, -0.03, 0.04, 2.38, 0.05, -0.04, -2.4, -0.05, 0.05, 2.4, 0.05, -0.05, -2.4, -0.05, 0.05, 2.4, 0.05, -0.05, -2.4, -0.05, 0.05, 2.39, 0.04, -0.05, -2.35, -0.04, 0.04, 2.35, 0.06, -0.03, -2.41, -0.03, 0.04, 2.38, 0.05, -0.04, -2.4, -0.05, 0.05, 2.4, 0.05, -0.05, -2.39, -0.05, 0.05, 2.4, 0.05, -0.05, -2.4, -0.05, 0.05, 2.39, 0.05, -0.05, -2.39, -0.06, 0.04, 2.43, 0.07, -0.03, -2.41, -0.03, 0.04, 2.38, 0.05, -0.04, -2.4, -0.05, 0.05, 2.4, 0.05, -0.05, -2.4, -0.05, 0.05, 2.4, 0.05, -0.05, -2.4, -0.05, 0.05, 2.39, 0.05, -0.06, -2.36, -0.01, 0.03, 2.31, 0.04, 0.0, 0.0, 0.0, 0.0, -0.0, 0.0, -0.0, -0.0, -0.0, -0.0, -0.0, -0.0, 0.0, 0.0, 0.0, 0.0, -0.0, 0.0, -0.0, 0.0, -0.0, -0.0, -0.0, -0.0, -0.0, -0.0, -0.0, 0.0, 0.0, -0.0, -0.0, 0.0, 0.0, -0.0, -0.0, -0.0, 0.0, -0.0, -0.0, 0.0, 0.0, -0.0, -0.0, 0.0, 0.0, 0.0, -0.0, -0.0, -0.0, -0.0, 0.0, 0.0, 0.0, 0.0, -0.0, 0.0, 0.0, -0.01, -0.0, 0.03], "structure": {"cell_A": [[2.862, 4.381, 0.0], [-5.725, 4.381, 0.0], [0.0, 0.0, 53.76]], "symbols": "O Mn O O Mn O O Mn O O Mn O O Mn O O Mn O O Mn O O Mn O O Mn O O Mn O O Mn O O Mn O O Mn O O Mn O O Mn O O Mn O O Mn O O Mn O O Mn O O Mn O O Mn O O Mn O O Mn O O Mn O O Mn O O Mn O O Mn O O Mn O O Mn O O Mn O O O O Zr Hf O O Hf Zr O O O O O O Zr Hf O O Hf Zr O O O O O O Zr Hf O O Hf Zr O O O O O O Zr Hf O O Hf Zr O O O O O O Zr Hf O O Hf Zr O O O", "substrate_atoms": 90, "positions_from_the_learned_potential_A": [[-2.86, 7.17, 6.77], [-1.43, 6.65, 7.74], [-2.86, 5.57, 8.51], [-4.29, 3.45, 9.14], [-2.86, 4.38, 9.95], [-1.43, 5.23, 10.79], [-2.86, 7.42, 11.31], [-1.43, 6.57, 12.16], [-2.86, 5.71, 13.02], [-4.29, 3.52, 13.49], [-2.86, 4.38, 14.35], [-1.43, 5.24, 15.21], [-2.86, 7.43, 15.68], [-1.43, 6.57, 16.54], [-2.86, 5.71, 17.4], [-4.29, 3.52, 17.88], [-2.86, 4.38, 18.73], [-1.43, 5.24, 19.59], [-2.86, 7.43, 20.07], [-1.43, 6.57, 20.92], [-2.86, 5.71, 21.78], [-4.29, 3.52, 22.26], [-2.86, 4.38, 23.11], [-1.42, 5.22, 24.0], [-2.85, 7.43, 24.5], [-1.43, 6.55, 25.33], [-2.85, 5.64, 26.13], [-4.28, 3.34, 26.84], [-2.88, 4.51, 27.57], [-1.42, 5.11, 28.51], [-0.0, 2.79, 6.77], [1.43, 2.26, 7.74], [0.0, 1.19, 8.51], [1.43, 3.45, 9.14], [-2.86, 8.76, 9.95], [-4.29, 5.23, 10.79], [-0.0, 3.04, 11.31], [-4.29, 6.57, 12.16], [0.0, 1.33, 13.02], [1.43, 3.52, 13.49], [0.0, 0.0, 14.35], [-4.29, 5.24, 15.21], [0.0, 3.05, 15.68], [1.43, 2.19, 16.54], [0.0, 1.33, 17.4], [1.43, 3.52, 17.88], [0.0, 0.0, 18.73], [-4.29, 5.24, 19.59], [0.0, 3.05, 20.07], [1.43, 2.19, 20.92], [0.0, 1.33, 21.78], [1.43, 3.52, 22.26], [0.0, 0.0, 23.11], [-4.29, 5.22, 23.99], [-0.02, 3.04, 24.5], [-4.3, 6.56, 25.3], [-0.04, 1.27, 26.16], [1.43, 3.41, 26.67], [-5.7, 4.39, 27.49], [-4.35, 5.23, 28.31], [-2.86, 2.79, 6.77], [-1.43, 2.26, 7.74], [0.0, 5.57, 8.51], [-1.43, 3.45, 9.14], [0.0, 4.38, 9.95], [1.43, 5.23, 10.79], [-2.86, 3.04, 11.31], [-1.43, 2.19, 12.16], [0.0, 5.71, 13.02], [-1.43, 3.52, 13.49], [0.0, 4.38, 14.35], [1.43, 5.24, 15.21], [-2.86, 3.05, 15.68], [-1.43, 2.19, 16.54], [0.0, 5.71, 17.4], [-1.43, 3.52, 17.88], [0.0, 4.38, 18.73], [1.43, 5.24, 19.59], [-2.86, 3.05, 20.07], [-1.43, 2.19, 20.92], [0.0, 5.71, 21.78], [-1.43, 3.52, 22.26], [0.0, 4.38, 23.11], [1.42, 5.22, 23.99], [-2.86, 3.05, 24.54], [-1.43, 2.17, 25.33], [0.02, 5.65, 26.21], [-1.44, 3.38, 26.86], [-0.01, 4.4, 27.53], [1.45, 4.6, 28.66], [-2.25, 3.74, 46.99], [-0.97, 5.89, 46.94], [-4.94, 5.1, 46.85], [-0.18, 4.02, 46.64], [-3.03, 5.69, 46.49], [1.73, 3.14, 46.71], [0.97, 5.26, 45.49], [-2.9, 2.63, 45.34], [2.81, 4.4, 45.23], [-0.82, 3.28, 44.97], [-2.16, 6.84, 44.9], [-3.51, 4.64, 44.79], [0.22, 1.19, 43.41], [1.56, 3.45, 43.35], [-2.49, 2.39, 43.27], [-3.3, 5.92, 43.1], [-0.51, 3.19, 42.93], [-1.58, 4.88, 42.64], [-2.09, 7.27, 42.0], [2.52, 4.53, 41.62], [-0.42, 6.23, 41.45], [-4.1, 5.41, 41.31], [0.44, 4.27, 41.23], [-1.07, 2.14, 41.18], [-2.97, 3.12, 39.76], [-1.6, 5.37, 39.71], [-2.79, 8.61, 39.63], [-0.75, 3.41, 39.49], [-3.69, 5.11, 39.33], [0.92, 2.37, 38.94], [0.46, 4.78, 38.35], [-0.66, 6.42, 37.97], [2.13, 3.74, 37.8], [-1.55, 2.92, 37.66], [-2.74, 6.16, 37.58], [-4.24, 4.03, 37.54], [-0.42, 0.63, 36.11], [0.94, 2.89, 36.07], [-0.24, 6.12, 35.99], [-3.93, 5.3, 35.85], [-1.14, 2.63, 35.68], [-2.26, 4.26, 35.3], [-2.72, 6.69, 34.73], [1.88, 3.96, 34.35], [-1.05, 5.62, 34.15], [-4.73, 4.86, 34.01], [-0.17, 3.69, 33.96], [-1.72, 1.58, 33.88], [-0.83, 6.92, 32.5], [-2.2, 4.73, 32.47], [2.24, 3.74, 32.37], [-1.45, 2.81, 32.05], [-4.32, 4.54, 31.96], [0.27, 1.82, 31.63], [-0.22, 4.18, 30.86], [-1.3, 5.9, 30.73], [1.57, 3.17, 30.63], [-2.38, 2.45, 30.34], [-3.33, 5.68, 30.52], [-2.12, 7.85, 30.26]], "relaxed_positions_A": [[-2.86, 7.17, 6.77], [-1.43, 6.65, 7.74], [-2.86, 5.57, 8.51], [-4.29, 3.45, 9.14], [-2.86, 4.38, 9.95], [-1.43, 5.23, 10.79], [-2.86, 7.42, 11.31], [-1.43, 6.57, 12.16], [-2.86, 5.71, 13.02], [-4.29, 3.52, 13.49], [-2.86, 4.38, 14.35], [-1.43, 5.24, 15.21], [-2.86, 7.43, 15.68], [-1.43, 6.57, 16.54], [-2.86, 5.71, 17.4], [-4.29, 3.52, 17.88], [-2.86, 4.38, 18.73], [-1.43, 5.24, 19.59], [-2.86, 7.43, 20.07], [-1.43, 6.57, 20.92], [-2.86, 5.71, 21.78], [-4.29, 3.52, 22.26], [-2.86, 4.38, 23.11], [-1.42, 5.25, 23.95], [-2.85, 7.44, 24.49], [-1.41, 6.59, 25.29], [-2.83, 5.63, 26.09], [-4.24, 3.39, 26.75], [-2.86, 4.44, 27.44], [-1.38, 5.16, 28.3], [-0.0, 2.79, 6.77], [1.43, 2.26, 7.74], [0.0, 1.19, 8.51], [1.43, 3.45, 9.14], [-2.86, 8.76, 9.95], [-4.29, 5.23, 10.79], [-0.0, 3.04, 11.31], [-4.29, 6.57, 12.16], [0.0, 1.33, 13.02], [1.43, 3.52, 13.49], [0.0, 0.0, 14.35], [-4.29, 5.24, 15.21], [0.0, 3.05, 15.68], [1.43, 2.19, 16.54], [0.0, 1.33, 17.4], [1.43, 3.52, 17.88], [0.0, 0.0, 18.73], [-4.29, 5.24, 19.59], [0.0, 3.05, 20.07], [1.43, 2.19, 20.92], [0.0, 1.33, 21.78], [1.43, 3.52, 22.26], [0.0, 0.0, 23.11], [-4.29, 5.24, 23.95], [0.02, 3.06, 24.5], [-4.31, 6.53, 25.34], [-0.01, 1.23, 26.15], [1.44, 3.34, 26.76], [-5.63, 4.28, 27.68], [-4.22, 5.29, 28.23], [-2.86, 2.79, 6.77], [-1.43, 2.26, 7.74], [0.0, 5.57, 8.51], [-1.43, 3.45, 9.14], [0.0, 4.38, 9.95], [1.43, 5.23, 10.79], [-2.86, 3.04, 11.31], [-1.43, 2.19, 12.16], [0.0, 5.71, 13.02], [-1.43, 3.52, 13.49], [0.0, 4.38, 14.35], [1.43, 5.24, 15.21], [-2.86, 3.05, 15.68], [-1.43, 2.19, 16.54], [0.0, 5.71, 17.4], [-1.43, 3.52, 17.88], [0.0, 4.38, 18.73], [1.43, 5.24, 19.59], [-2.86, 3.05, 20.07], [-1.43, 2.19, 20.92], [0.0, 5.71, 21.78], [-1.43, 3.52, 22.26], [0.0, 4.38, 23.11], [1.44, 5.24, 23.94], [-2.85, 3.07, 24.49], [-1.38, 2.16, 25.32], [0.04, 5.65, 26.12], [-1.4, 3.38, 26.73], [0.04, 4.39, 27.36], [1.34, 4.81, 28.58], [-2.34, 3.84, 46.7], [-1.05, 5.99, 46.64], [-5.02, 5.2, 46.56], [-0.26, 4.12, 46.34], [-3.12, 5.78, 46.19], [1.64, 3.24, 46.42], [0.89, 5.36, 45.2], [-2.98, 2.73, 45.05], [2.73, 4.5, 44.93], [-0.9, 3.38, 44.67], [-2.24, 6.94, 44.61], [-3.59, 4.73, 44.49], [0.14, 1.29, 43.11], [1.47, 3.55, 43.05], [-2.58, 2.49, 42.98], [-3.38, 6.02, 42.8], [-0.59, 3.29, 42.63], [-1.66, 4.98, 42.35], [-2.17, 7.37, 41.7], [2.44, 4.63, 41.32], [-0.5, 6.33, 41.15], [-4.18, 5.51, 41.01], [0.36, 4.36, 40.93], [-1.15, 2.24, 40.88], [-3.05, 3.22, 39.46], [-1.69, 5.47, 39.42], [-2.87, 8.7, 39.34], [-0.84, 3.51, 39.2], [-3.77, 5.21, 39.03], [0.84, 2.47, 38.65], [0.38, 4.88, 38.05], [-0.74, 6.52, 37.67], [2.05, 3.84, 37.51], [-1.64, 3.02, 37.37], [-2.82, 6.26, 37.28], [-4.33, 4.13, 37.24], [-0.5, 0.73, 35.81], [0.86, 2.98, 35.77], [-0.33, 6.21, 35.69], [-4.01, 5.4, 35.55], [-1.22, 2.72, 35.38], [-2.34, 4.36, 35.0], [-2.79, 6.82, 34.41], [1.77, 4.04, 34.04], [-1.15, 5.71, 33.82], [-4.86, 5.07, 33.7], [-0.24, 3.73, 33.63], [-1.83, 1.67, 33.53], [-1.01, 6.99, 32.09], [-2.37, 4.69, 32.42], [2.23, 3.81, 31.99], [-1.59, 2.92, 31.78], [-4.37, 4.68, 31.83], [0.08, 1.86, 31.15], [-0.31, 4.38, 30.76], [-1.31, 6.03, 30.19], [1.39, 3.25, 30.31], [-2.59, 2.87, 29.97], [-3.32, 5.83, 30.51], [-2.5, 7.7, 29.22]], "largest_force_eV_per_A": 0.056}, "run_times": ["structure search with the learned potential PET-MAD and D3 (150 atoms): 284 s on 16 vCPUs (Intel Xeon).", "r²SCAN+rVV10 potentials and edges of a bulk crystal in our DFT code, 2 runs (6 to 12 atoms): 6 to 7 s each on 16 vCPUs (AMD EPYC).", "HSE06 band edges of a bulk crystal in our DFT code, 2 runs (6 to 12 atoms): 9 to 12 s each on 16 vCPUs (AMD EPYC).", "r²SCAN+rVV10 relaxation of a slab in our DFT code, 4 runs (60 to 150 atoms): 66 to 3,315 s each on 16 vCPUs (AMD EPYC, Intel Xeon).", "r²SCAN+rVV10 single point of a slab in our DFT code, 3 runs (60 to 150 atoms): 42 to 458 s each on 16 vCPUs (AMD EPYC, Intel Xeon)."]}